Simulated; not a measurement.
{"property": "ideal tensile strength", "host": "AlAs", "host_structure": "zinc-blende", "load": "tension along [1 1 0]", "series": ["Ideal strengths of zinc-blende AlAs", "The ideal strength of zinc-blende crystals in tension along [1 1 0]"], "definition": "The crystal is stretched along [1 1 0], which is z, with its atoms and the other five stresses relaxed. The x axis is along [0 0 1]. The ideal strength is the first peak of the true stress against the engineering strain, along a path that keeps the cell's periodicity and the symmetry that the load leaves. It is an upper bound for a crystal with no defects, and real ones usually fail far below it.", "method": "r²SCAN, PBEsol and RPBE each relaxed the crystal and followed its own path, in VASP 6.6.1 (a patched build), in a cell of 2 atoms with 5,832 k-points and Gaussian smearing of 0.1 eV. All values are from plane waves to 600 eV and the PAW datasets Al and As_d. Stresses were corrected for the basis's Pulay stress. An optimiser of ours relaxed whatever the load's symmetry leaves free, until what was left should change the stress by about 1% or 0.02 GPa, though a point, even the peak, can be some 6% high where the crystal is about to give way. The highest point was then nudged, within that symmetry, and relaxed again more tightly. A fall of under 2% or 0.03 GPa isn't counted as a peak. The peak is the highest calculated point, so its strain can be off by half a step, and its stress can be about 2% low. HSE06 is a single point at r²SCAN's peak, on 125 k-points. Its stress is the slope of its energy along that path, with r²SCAN's change to the finer mesh added, so it only estimates its own peak. The runs had no spin, and at the highest stress a start from parallel moments found no lower state. r²SCAN's path was tested near its highest stress, and further back if it was unstable there. The test took the phonons by finite displacements (Phonopy), at the 16 wavevectors of a supercell of 32 atoms with 64 k-points, and long waves in every direction from the elastic constants under that stress. It misses instabilities at other wavevectors, and any that has healed by that strain. Wavevectors are in the conventional cell's reciprocal vectors. Gaps are those on the k-mesh. There is no spin–orbit coupling, zero-point motion or temperature.", "known_errors": "On the cases calculated so far, the main method missed its check against published measurements, most of them taken from abstracts or at second hand: the limit in tension should be at least the strength of the best whiskers, nanowires and sheets, and was 2.4 times that at the median of 31 axes. But it was over 10% below in 5, mostly fcc metals along [1 1 0], whose measurements are themselves doubtful. Over all, the order was right in 84% of the pairs whose measurements differ by over 30%. In a sample of cases, a finer k-mesh with less smearing moved most peaks by under 1%, but several metals' by up to 7%. Where a curve pauses, the mesh can also decide whether that pause counts as the first peak, and so change the value severalfold. Single points in a second code, our DFT code, on the same structures gave most peak stresses within 2%, and all over 1 GPa within 6%. Where PBEsol's peak was estimated in the same way as HSE06's, as a test, it missed that functional's own by 1% at the median, but by over 10% in a few cases.", "peak_stress_GPa": {"r2SCAN": 15.7, "PBEsol": 12.3, "RPBE": 13.2, "HSE06": 16.2}, "agreement": "The methods span 3.9 GPa, or 27% of their mean size.", "strain_at_the_peak_percent": {"r2SCAN": 27.5, "PBEsol": 20.0, "RPBE": 25.0}, "how_the_path_ends": {"r2SCAN, PBEsol and RPBE": "The stress passes through a smooth peak."}, "earlier_instability": "In r²SCAN no tested phonon or long wave is clearly unstable at a strain of 22.5%, where the stress is 96% of its highest.", "peak_stress_over_modulus_under_this_load_r2SCAN": 0.133, "unstrained_crystal": {"space_group": "F-43m (216)", "conventional_cell_to_which_the_indices_refer": {"r2SCAN": {"a_ang": 5.675}, "PBEsol": {"a_ang": 5.675}, "RPBE": {"a_ang": 5.769}}, "modulus_under_this_load_from_the_elastic_constants_r2SCAN_GPa": 118, "the_same_from_a_parabola_through_the_path's_first_three_points_r2SCAN_GPa": 122, "structure_r2SCAN": {"cell_ang": [[2.838, -2.006, 2.006], [2.838, 2.006, 2.006], [0.0, 0.0, 4.013]], "atoms_ang": ["Al 0.000 0.000 0.000", "As 1.419 0.000 2.006"]}}, "path_r2SCAN": {"columns": ["strain_percent", "stress_GPa", "energy_meV_per_atom", "volume_change_percent", "strain_along_x_percent", "strain_along_y_percent", "the_Al–As_bond_that_stretches_most_ang", "gap_eV"], "rows": ["0.0 | 0.0 | 0.0 | 0.0 | 0.0 | 0.0 | 2.457 | 1.81", "1.0 | 1.18 | 0.8 | 0.5 | -0.5 | 0.0 | 2.466 | 1.74", "2.5 | 2.79 | 5.1 | 1.2 | -1.2 | 0.0 | 2.478 | 1.63", "5.0 | 5.32 | 19.4 | 2.4 | -2.4 | 0.0 | 2.5 | 1.41", "7.5 | 7.48 | 41.5 | 3.4 | -3.8 | 0.0 | 2.523 | 1.17", "10.0 | 9.42 | 70.4 | 4.4 | -5.1 | 0.1 | 2.549 | 0.94", "12.5 | 11.0 | 104.8 | 5.2 | -6.6 | 0.1 | 2.575 | 0.73", "15.0 | 12.4 | 143.6 | 5.9 | -8.1 | 0.2 | 2.602 | 0.55", "17.5 | 13.5 | 185.9 | 6.5 | -9.6 | 0.3 | 2.63 | 0.38", "20.0 | 14.4 | 230.8 | 6.9 | -11.2 | 0.3 | 2.659 | 0.24", "22.5 | 15.1 | 277.3 | 7.1 | -12.9 | 0.4 | 2.688 | 0.0", "25.0 | 15.6 | 324.5 | 7.1 | -14.6 | 0.4 | 2.717 | 0.0", "27.5 | 15.7 | 371.4 | 6.2 | -16.9 | 0.2 | 2.739 | 0.0", "28.1 | 15.7 | 382.9 | 5.9 | -17.5 | 0.2 | 2.745 | 0.0", "28.7 | 15.7 | 394.5 | 5.4 | -18.2 | 0.1 | 2.749 | 0.0", "29.4 | 15.6 | 405.7 | 5.0 | -18.9 | 0.0 | 2.754 | 0.0", "30.0 | 15.5 | 417.0 | 4.6 | -19.5 | -0.1 | 2.759 | 0.0", "31.2 | 15.2 | 438.7 | 3.0 | -21.3 | -0.3 | 2.765 | 0.0"]}, "tests_of_stability_r2SCAN": {"columns": ["strain_percent", "lowest_phonon", "stiffness_of_the_softest_long_wave_GPa"], "rows": ["22.5 | 2.32 THz at q = (0, 0.5, -0.5) | 6.2"]}, "path_PBEsol_strain_percent_and_stress_GPa": "0.0 0.01; 1.0 1.06; 2.5 2.51; 5.0 4.72; 7.5 6.67; 10.0 8.38; 12.5 9.8; 15.0 11.0; 17.5 12.0; 20.0 12.3; 22.5 12.2; 25.0 10.1", "path_RPBE_strain_percent_and_stress_GPa": "0.0 0.0; 1.0 1.0; 2.5 2.44; 5.0 4.62; 7.5 6.54; 10.0 8.18; 12.5 9.58; 15.0 10.7; 17.5 11.7; 20.0 12.4; 22.5 13.0; 25.0 13.2; 27.5 13.1; 30.0 12.9", "at_the_highest_stress_r2SCAN": {"space_group": "Imm2 (44)", "stresses_xx_yy_zz_yz_xz_xy_GPa_tension_positive": [0.03, 0.01, 15.7, 0.0, 0.0, 0.0], "bonds_in_the_cell_with_their_lengths_unstrained_and_here_ang": ["2 Al–As: 2.46 to 2.74", "2 Al–As: 2.46 to 2.44"], "structure": {"cell_ang": [[2.358, -2.011, 2.558], [2.358, 2.011, 2.558], [0.0, 0.0, 5.117]], "atoms_ang": ["Al 0.100 0.000 0.000", "As 1.079 0.000 2.558"]}}, "gaps_there_on_HSE06's_mesh_eV": {"HSE06": 0.15, "r2SCAN": 0.0}, "run_times": ["r²SCAN relaxation of the crystal, in VASP (2 atoms): 198 s on 16 vCPUs (AMD EPYC).", "r²SCAN relaxations along the path, in VASP, 4 runs (2 atoms): 1,249 to 2,287 s each on 16 vCPUs (AMD EPYC, Intel Xeon).", "r²SCAN single point at the peak, and a trial of moments, in VASP (2 atoms): 688 s on 16 vCPUs (AMD EPYC).", "HSE06 single point at the peak, in VASP (2 atoms): 226 s on 32 vCPUs (AMD EPYC).", "r²SCAN single point at the peak, in VASP (2 atoms): 20 s on 16 vCPUs (AMD EPYC).", "r²SCAN phonons and stiffness of the unstrained crystal, in VASP (32 atoms): 2,181 s on 32 vCPUs (AMD EPYC).", "r²SCAN phonons and stiffness of the strained crystal, in VASP (32 atoms): 4,866 s on 32 vCPUs (AMD EPYC).", "PBEsol relaxation of the crystal, in VASP (2 atoms): 16 s on 16 vCPUs (AMD EPYC).", "PBEsol relaxations along the path, in VASP (2 atoms): 510 s on 16 vCPUs (AMD EPYC).", "RPBE relaxation of the crystal, in VASP (2 atoms): 34 s on 16 vCPUs (AMD EPYC).", "RPBE relaxations along the path, in VASP (2 atoms): 926 s on 16 vCPUs (AMD EPYC)."]}